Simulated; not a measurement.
{"series": "Adsorption of compounds of Al on Si(100)-(2×1), with one NH₂ and one H on each dimer, and every NH₂ on the same side of the row", "what_changes": "the ligands", "about": "These values are gathered from the members' own records, and the series may have further members that aren't given here. A pair of members is compared in the methods that have both. The methods disagree on it if two put it in opposite orders, each by more than any stated margin, and it's otherwise too close to tell if one is within that margin. Signs are counted likewise. A percentage is null where the mean size is within the margin. Agreement between methods doesn't show that they're right.", "quantities": [{"quantity": "adsorption energy, in eV", "methods_and_checks": ["Plane-wave PAW DFT, with one adsorbate in a periodic slab's cell. A learned potential proposed the poses, r²SCAN+rVV10 relaxed the best, and the other functionals took its lowest structure, which they relaxed again on metals and left as it was elsewhere, so another form may be lower in them. Each value is for the lowest structure found in which the adsorbate stays whole, counted from the clean slab and the free adsorbate, and is negative for binding. A member that reacted in every start, or in effect in its lowest structure, is missing. Reactions weren't searched for and no barrier was calculated, so a member with no remark on a lower product may be only metastable too. Members can also differ in their cell, as each one's coverage shows, and unlike surfaces in their slab's thickness and in how fully they're ended."], "members": [{"member": "AlCl3", "note": "0.8 per nm²; Al bonded to the surface's N at 1.95 Å, hydrogen-bonded; counted from the monomer, though its vapour can be largely dimers; its class is unchecked against measurements", "r²SCAN+rVV10": -2.11, "rev-vdW-DF2": -1.97, "RPBE-D3": -1.93, "HSE06-D3": -2.24, "ωB97M-V": -2.15}, {"member": "AlMe2Cl", "note": "0.8 per nm²; Al bonded to the surface's N at 2.01 Å, hydrogen-bonded; counted from the monomer, though its vapour can be largely dimers; its class is unchecked against measurements", "r²SCAN+rVV10": -1.63, "rev-vdW-DF2": -1.51, "RPBE-D3": -1.45, "HSE06-D3": -1.71, "ωB97M-V": -1.66}, {"member": "AlMe3", "note": "0.8 per nm²; Al bonded to the surface's N at 2.04 Å; counted from the monomer, though its vapour can be largely dimers; its class is unchecked against measurements", "r²SCAN+rVV10": -1.36, "rev-vdW-DF2": -1.22, "RPBE-D3": -1.19, "HSE06-D3": -1.42, "ωB97M-V": -1.38}, {"member": "AlMe2(OiPr)", "note": "0.8 per nm²; Al bonded to the surface's N at 2.02 Å, hydrogen-bonded; counted from the monomer, though its vapour can be largely dimers; its class is unchecked against measurements", "r²SCAN+rVV10": -1.58, "rev-vdW-DF2": -1.43, "RPBE-D3": -1.38, "HSE06-D3": -1.64, "ωB97M-V": -1.61}, {"member": "AlEt3", "note": "0.8 per nm²; Al bonded to the surface's N at 2.05 Å; counted from the monomer, though its vapour can be largely dimers; its class is unchecked against measurements", "r²SCAN+rVV10": -1.49, "rev-vdW-DF2": -1.36, "RPBE-D3": -1.34, "HSE06-D3": -1.57, "ωB97M-V": -1.56}], "agreement": {"margin": 0.05, "all methods": {"on_each_member's_sign": {"agree": 5, "disagree": 0}, "on_each_pair's_order": {"agree": 8, "disagree": 0, "too_close_to_tell": 2}}, "rev-vdW-DF2 against r²SCAN+rVV10": {"on_each_member's_sign": {"agree": 5, "disagree": 0}, "on_each_pair's_order": {"agree": 9, "disagree": 0, "too_close_to_tell": 1}, "mean_difference": 0.136, "mean_absolute_difference_as_percent_of_the_mean_size": 8.3, "mean_absolute_difference_in_changes_between_members_as_percent_of_their_mean_size": 4.3}, "RPBE-D3 against r²SCAN+rVV10": {"on_each_member's_sign": {"agree": 5, "disagree": 0}, "on_each_pair's_order": {"agree": 8, "disagree": 0, "too_close_to_tell": 2}, "mean_difference": 0.176, "mean_absolute_difference_as_percent_of_the_mean_size": 10.8, "mean_absolute_difference_in_changes_between_members_as_percent_of_their_mean_size": 6.7}, "HSE06-D3 against r²SCAN+rVV10": {"on_each_member's_sign": {"agree": 5, "disagree": 0}, "on_each_pair's_order": {"agree": 9, "disagree": 0, "too_close_to_tell": 1}, "mean_difference": -0.082, "mean_absolute_difference_as_percent_of_the_mean_size": 5.0, "mean_absolute_difference_in_changes_between_members_as_percent_of_their_mean_size": 9.8}, "ωB97M-V against r²SCAN+rVV10": {"on_each_member's_sign": {"agree": 5, "disagree": 0}, "on_each_pair's_order": {"agree": 8, "disagree": 0, "too_close_to_tell": 2}, "mean_difference": -0.038, "mean_absolute_difference_as_percent_of_the_mean_size": 2.3, "mean_absolute_difference_in_changes_between_members_as_percent_of_their_mean_size": 6.7}}}]}